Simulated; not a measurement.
{"formula": "La3FeO7", "space_group": "Cmcm", "property": "magnetic ground state among collinear orders", "method": {"name": "r²SCAN", "program": "dft", "known_error": "On insulators without a U in our tests, it told rightly whether a magnet has a net moment or is an antiferromagnet in 124 of 135, missed measured ordered moments by 0.4 μB on average, and gave an order to 9 of 22 that really have none. Its competing phases and elements may have used any of our builds. Put on one zero, their energies agreed within 0.13 meV per atom in nine of ten, but about one magnetic run in fifty ended in another state."}, "notes": ["The moments are spins alone, and a site's is that within a sphere whose radius is about 0.4 of its atom's shortest bond.", "A label such as O1 counts that element's sites, in the structure's order."], "caution": "Some of these results are doubtful; see the notes after them.", "values": {"magnetic_order": "ferromagnetic", "kind_of_order_is_decided_in_this_method": false, "net_moment_μB_per_formula_unit": 3.0, "magnetisation_T": 0.23, "site_moments_μB": {"Fe": 2.38, "O1": -0.05, "O3": 0.09}, "list_of_orders": [{"order": "spins opposed in none of the Fe–Fe pairs at 3.74 Å and half at 6.70 Å", "energy_meV_per_magnetic_atom": -0.2}, {"order": "parallel spins", "energy_meV_per_magnetic_atom": 0}, {"order": "spins opposed in none of the Fe–Fe pairs at 3.74 Å and all at 6.70 Å", "energy_meV_per_magnetic_atom": 1.0}, {"order": "spins opposed in half of the Fe–Fe pairs at 3.74 Å and half at 6.70 Å", "energy_meV_per_magnetic_atom": 5.9}, {"order": "spins opposed in all of the Fe–Fe pairs at 3.74 Å and all at 6.70 Å", "energy_meV_per_magnetic_atom": 7.7}]}, "structure": {"cell": {"a": 11.258, "b": 7.26, "c": 7.488}, "sites": [["La", "4a", 0, 0, 0], ["La", "8g", 0.2128, 0.3357, 0.25], ["Fe", "4b", 0, 0.5, 0], ["O", "4c", 0, 0.4225, 0.25], ["O", "8g", 0.1309, 0.0388, 0.25], ["O", "16h", 0.1176, 0.3266, 0.5427]], "relaxed_in": "r²SCAN", "starting_structure": "a guess, made by putting other elements into another crystal's structure, and relaxing or resizing it with learned potentials"}, "ground_state": {"method": "r²SCAN", "program": "dft", "energy_above_hull_meV_per_atom": 16}, "notes_on_the_results": {"notes": ["By their coarse meshes of k-points, the list's energies can be several meV off.", "The magnetic order is undecided, since the lowest states are too close to rank with confidence. One of them has opposed spins and no net moment, and the values are for another. The pairs that O bridges at over 140° are Fe–O–Fe at 3.74 Å (147°).", "No state is clearly lower than this one, of those found from 15 collinear starts. The list's distances and energies, per Fe, are from rougher runs with fewer k-points, on the structure relaxed from parallel spins. With the full k-points, and relaxed only where that promised a gain, the best other state lies 0.2 meV per Fe lower. That is so slight that parallel spins are shown by convention. The gap depends on the order: in r²SCAN and on the same k-points, another state, with opposed spins and no net moment, has a gap that is 0.05 eV wider. The list leaves out further states, from +6.4 up.", "Without a U, the gap in r²SCAN of a compound with moments on an open d shell can be several times too narrow."]}}